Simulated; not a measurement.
{"property": "how strain changes a point defect's energies", "host": "β-Si3N4", "formula": "Si3N4", "defect": "B on a site of Si paired with O on a site of N", "symbol": "B_Si–O_N", "method": "Plane-wave PAW DFT, in a supercell of 168 sites with one k-point away from Γ, Gaussian smearing of 0.01 eV and no symmetry, at 0 K and without vibrations, dispersion or spin–orbit coupling. Each charge starts from its own lowest site, structure and spin, which a search of many sites, rebonded shapes and random moves had found in r²SCAN and HSE06, without strain and with an older build. HSE06 relaxed the atoms to 0.005 eV/Å without strain, and to 0.01 at each strain of the series. DD-r²SCAN and r²SCAN each moved the atoms again, without strain. Each method has its own lattice and elastic constants, and its cutoff's middle is 510 eV in HSE06, 570 eV in DD-r²SCAN and 570 eV in r²SCAN. DD-r²SCAN is a dielectric-dependent global hybrid on r²SCAN, whose 24.8% of exact exchange is the inverse of r²SCAN's optical permittivity. Each relaxed cell was searched for lower electronic states. A strained one starts from the unstrained structure and magnetic order, so another form may come lower under strain. Dipoles come from the stress less the perfect supercell's, averaged over the defect's own symmetry. Charged formation energies have Kumagai and Oba's correction, with r²SCAN's static permittivity and its slope in the strain. Their dipoles take the band edge's own slope, in place of the program's estimated offset.", "known_error": "Against measurements, and as a share of their mean size, HSE06 missed the volumes of 12 dopants in Si, Ge, GaAs and diamond by 20% on average, the pressure shifts of 16 levels in Si, Ge, GaAs and InP by 19%, and the traceless dipoles of 6 defects in Si and diamond by 26%, with every clear sign right. Most of those levels' shifts are largely the band's own. No other host was checked, and so no oxide or nitride.", "definitions": "Strain and stress are positive in tension. The conventional cell's a lies along x and its b in the plane of x and y, and tensors are listed as xx, yy, zz, yz, xz and xy. The elastic dipole is minus the formation energy's slope in the strain, with the atoms' chemical potentials fixed. The relaxation volume is that energy's slope in the pressure, where 1 Å³ is 6.24 meV/GPa. It's the crystal's change of volume at a fixed number of sites. An atom's listed neighbours are only its nearest, and may leave out bonds that are over about a tenth longer. A charged defect's values depend on where its electrons go, and have the Fermi level tied to the valence band's top unless they name the conduction band. Where a strain splits either edge, dipoles and slopes take its mean, while the series takes the highest valence state and the lowest conduction one. Under biaxial strain the crystal is a film on the named plane with a free face, and under uniaxial stress a bar along the named direction with free sides, both by linear elasticity. Slopes are for the printed orientation under each equivalent plane or direction. The series takes at each sign the one that lowers the energy most, as if the defect could turn. Each charge is oriented and turned by itself, so the difference of two charges' printed slopes needn't be a level's. The values hold only for the printed form and its copies under the host's symmetry. Any form on an unlike site or along an unlike bond wasn't strained, though it can lie close in energy and have slopes of the other sign.", "notes": ["At the charge -2: In the search this pair lay above its separated parts at every Fermi level, so it isn't bound, and would last only while they can't move."], "host_crystal": {"space_group": "P6_3/m", "a_b_c_Å": {"HSE06": [7.598, 7.598, 2.903], "DD-r²SCAN": [7.566, 7.566, 2.892], "r²SCAN": [7.605, 7.605, 2.906]}, "volume_per_atom_Å3": {"HSE06": 10.36, "DD-r²SCAN": 10.24, "r²SCAN": 10.4}, "bulk_modulus_GPa": {"HSE06": 257, "DD-r²SCAN": 269, "r²SCAN": 254}, "elastic_constants_in_HSE06_GPa": {"C11": 439, "C12": 199, "C13": 116, "C33": 571, "C44": 109, "C66": 120}, "band_gap_eV": {"HSE06": 5.78, "DD-r²SCAN": 7.01, "r²SCAN": 4.99}, "gap_under_pressure_meV_per_GPa": {"HSE06": 13.8, "DD-r²SCAN": 14.1, "r²SCAN": 14.4}, "dipole_to_add_per_unit_charge_for_the_conduction_band_in_HSE06_eV": [-4.3, -4.3, 21.1, 0.0, 0.0, 0.0]}, "states": [{"charge": 0, "net_spin_μB": 0, "structure_in_HSE06": {"point_group_within_0.1_Å": "m", "in_words": "One B has 3 N at 1.47 to 1.50 Å, and lies 0.61 Å from a site of Si, which in the perfect crystal has 4 neighbours at a mean 1.73 Å. One O has 2 Si at 1.64 to 1.65 Å, and lies 0.21 Å from a site of N, which in the perfect crystal has 3 neighbours at a mean 1.73 Å.", "nearest_atoms_Å": ["B -1.04 0.73 0.00", "O 1.04 -0.73 0.00", "N -1.90 -0.47 0.00", "N -0.69 1.36 -1.31", "N -0.69 1.36 1.31", "Si 0.70 -2.34 0.00", "Si 2.49 0.05 0.00"]}, "Bader_charges_and_volumes_in_HSE06": "B +2.29 e and 2.0 Å³; O -1.69 e and 13.2 Å³; the perfect host's N -2.39 e and 15.7 Å³; the perfect host's Si +3.19 e and 3.2 Å³", "elastic_dipole_eV": {"HSE06": [-1.9, -5.3, -14.3, 0.0, 0.0, -5.0], "DD-r²SCAN": [-2.2, -5.5, -14.9, 0.0, 0.0, -5.1], "r²SCAN": [-2.1, -5.3, -14.3, 0.0, 0.0, -5.0]}, "relaxation_volume_Å3": {"HSE06": -4.3, "DD-r²SCAN": -4.3, "r²SCAN": -4.4}, "slopes_of_the_formation_energy": {"meV_per_%_of_biaxial_strain": {"(0 0 1)": {"HSE06": 14, "DD-r²SCAN": 18, "r²SCAN": 17}}, "meV_per_%_of_strain_under_uniaxial_stress": {"[1 0 0]": {"HSE06": -20, "DD-r²SCAN": -18, "r²SCAN": -18}, "[1 1 0]": {"HSE06": 78, "DD-r²SCAN": 80, "r²SCAN": 77}, "[0 1 0]": {"HSE06": -45, "DD-r²SCAN": -46, "r²SCAN": -45}}}}, {"charge": -2, "net_spin_μB": 0, "structure_in_HSE06": {"point_group_within_0.1_Å": "1", "in_words": "One B has 1 O at 1.43 Å and 3 N at 1.57 to 1.60 Å, and lies 0.25 Å from a site of Si, which in the perfect crystal has 4 neighbours at a mean 1.73 Å. One O has 1 B at 1.43 Å and 2 Si at 1.81 to 1.91 Å, and lies 0.56 Å from a site of N, which in the perfect crystal has 3 neighbours at a mean 1.73 Å. The host's other largest moves are Si by 0.37 Å and Si by 0.32 Å.", "nearest_atoms_Å": ["B -0.01 -0.41 -0.58", "O 0.01 0.41 0.58", "N -0.03 0.55 -1.83", "N 1.30 -1.31 -0.50", "N -1.32 -1.32 -0.45", "Si -0.19 2.08 1.27", "Si 0.01 0.03 2.46"]}, "Bader_charges_and_volumes_in_HSE06": "B +2.31 e and 1.5 Å³; O -1.69 e and 12.3 Å³", "elastic_dipole_eV": {"HSE06": [-13.2, -14.6, 5.8, 6.4, -0.9, -1.9], "DD-r²SCAN": [-13.5, -15.1, 6.2, 6.7, -0.9, -2.2], "r²SCAN": [-12.5, -14.0, 6.3, 6.6, -0.9, -2.1]}, "relaxation_volume_Å3": {"HSE06": -4.9, "DD-r²SCAN": -4.8, "r²SCAN": -4.5}, "relaxation_volume_with_the_Fermi_level_at_the_conduction_band_Å3": {"HSE06": -9.3, "DD-r²SCAN": -9.3, "r²SCAN": -9.1}, "slopes_of_the_formation_energy": {"meV_per_%_of_biaxial_strain": {"(0 0 1)": {"HSE06": 301, "DD-r²SCAN": 310, "r²SCAN": 290}}, "meV_per_%_of_strain_under_uniaxial_stress": {"[1 0 0]": {"HSE06": 77, "DD-r²SCAN": 78, "r²SCAN": 73}, "[1 1 0]": {"HSE06": 115, "DD-r²SCAN": 122, "r²SCAN": 115}, "[0 1 0]": {"HSE06": 68, "DD-r²SCAN": 68, "r²SCAN": 63}}}}], "levels": [{"transition": "(0/-2)", "notes": ["These charges' lowest forms are different centres, on unlike sites, along unlike axes or with their parts exchanged. So this level and its shifts hold only if the defect can move from one to the other."], "above_the_valence_band_eV": {"HSE06": 5.07, "DD-r²SCAN": 5.8, "r²SCAN": 4.48}, "growth_of_its_distance_from_the_valence_band_meV_per_GPa": {"HSE06": -2, "DD-r²SCAN": -1, "r²SCAN": 0}, "growth_of_its_distance_from_the_conduction_band_meV_per_GPa": {"HSE06": 16, "DD-r²SCAN": 15, "r²SCAN": 15}}], "agreement_of_the_methods": "Each of the defect's volumes and slopes has 3 methods. Of the 12 that aren't close to zero, they agree on every sign, and their range is a median 6% of the largest size.", "series_in_HSE06": {"hydrostatic_pressure": {"volume_change_%": [-1.5, 0.0, 1.5], "pressure_GPa": [3.96, 0.0, -3.74], "band_gap_eV": [5.837, 5.784, 5.731], "charge_0": {"change_in_formation_energy_meV": [-110, 0, 98], "mean_distance_from_B_to_its_3_nearest_N_Å": [1.484, 1.49, 1.497], "mean_distance_from_O_to_its_2_nearest_Si_Å": [1.64, 1.644, 1.647]}, "charge_-2": {"change_in_formation_energy_meV": [-125, 0, 111], "mean_distance_from_B_to_its_1_nearest_O_Å": [1.433, 1.434, 1.436], "mean_distance_from_O_to_its_1_nearest_B_Å": [1.433, 1.434, 1.436]}, "(0/-2)_between_different_centres_above_the_valence_band_eV": [5.066, 5.074, 5.08]}, "biaxial_strain_on_(0 0 1)": {"strain_%": [-2.0, -1.0, 0.0, 1.0, 2.0], "stress_GPa": [-12.24, -6.02, 0.0, 5.8, 11.34], "volume_change_per_unit_strain": 1.59, "band_gap_eV": [5.433, 5.61, 5.784, 5.918, 5.763], "rise_of_the_valence_top_beyond_its_mean_slope_meV": [2, 1, 0, 1, 4], "charge_0": {"change_in_formation_energy_meV": [-90, -30, 0, 0, -30], "mean_distance_from_B_to_its_3_nearest_N_Å": [1.484, 1.487, 1.49, 1.494, 1.497], "mean_distance_from_O_to_its_2_nearest_Si_Å": [1.635, 1.639, 1.644, 1.649, 1.654]}, "charge_-2": {"change_in_formation_energy_meV": [-654, -313, 0, 277, 502], "mean_distance_from_B_to_its_1_nearest_O_Å": [1.424, 1.43, 1.434, 1.436, 1.428], "mean_distance_from_O_to_its_1_nearest_B_Å": [1.424, 1.43, 1.434, 1.436, 1.428]}, "(0/-2)_between_different_centres_above_the_valence_band_eV": [4.792, 4.932, 5.074, 5.213, 5.339]}, "uniaxial_stress_along_[1 0 0]_unless_another_is_named": {"strain_%": [-1.0, 0.0, 1.0], "stress_GPa": [-3.38, 0.0, 3.43], "volume_change_per_unit_strain": 0.46, "band_gap_eV": [5.732, 5.784, 5.831], "charge_0": {"direction": ["[1 1 0]", null, "[0 1 0]"], "change_in_formation_energy_meV": [-76, 0, -50], "mean_distance_from_B_to_its_3_nearest_N_Å": [1.487, 1.49, 1.49], "mean_distance_from_O_to_its_2_nearest_Si_Å": [1.64, 1.644, 1.642]}, "charge_-2": {"direction": ["[1 1 0]", null, "[0 1 0]"], "change_in_formation_energy_meV": [-120, 0, 62], "mean_distance_from_B_to_its_1_nearest_O_Å": [1.432, 1.434, 1.437], "mean_distance_from_O_to_its_1_nearest_B_Å": [1.432, 1.434, 1.437]}, "(0/-2)_between_different_centres_above_the_valence_band_eV": [5.052, 5.074, 5.13]}}, "run_times": ["HSE06 relaxation and search for lower states of the perfect supercell, in the DFT code (168 atoms): 25 s on one H200.", "HSE06 relaxation and search for lower states, in the DFT code, 2 runs (168 atoms): 23 to 26 s each on one H200.", "HSE06 relaxations and searches for lower states under strain of the perfect supercell, in the DFT code, 3 runs (168 atoms): 36 to 72 s each on one H200.", "HSE06 relaxations and searches for lower states under strain of the perfect supercell, in the DFT code (168 atoms): 38 s on one H100.", "HSE06 relaxations and searches for lower states under strain, in the DFT code, 2 runs (168 atoms): 137 to 146 s each on one H200.", "DD-r²SCAN relaxation and search for lower states of the perfect supercell, in the DFT code (168 atoms): 33 s on one H100.", "DD-r²SCAN relaxation and search for lower states, in the DFT code, 2 runs (168 atoms): 30 to 35 s each on one H200.", "r²SCAN relaxation and search for lower states of the perfect supercell, in the DFT code (168 atoms): 95 s on 8 vCPUs (AMD EPYC).", "r²SCAN relaxation and search for lower states, in the DFT code, 2 runs (168 atoms): 215 to 381 s each on 8 vCPUs (Intel Xeon)."]}